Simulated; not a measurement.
{"material": "amorphous Si₈₃Al₁₇ oxide", "family": "silicate, aluminate and oxynitride glasses", "design": {"Al": 17, "Mg": 0, "Sr": 0, "La": 0, "Y": 0, "Sc": 0, "Ta": 0, "Ti": 0, "nitrogen": 0}, "nominal_atomic_percent": {"Si": 28.47, "Al": 5.83, "O": 65.69}, "method": "One small cell of this glass, which a learned potential quenched from the melt. r²SCAN in the DFT code relaxed the atoms without spin, in a cell whose volume the potential had set, and HSE06 was run on the result. A gap lies between a cell's highest filled and lowest empty levels at Γ, so tail and defect states count. The formation energy is from the elements' crystals and O₂ and N₂ molecules, with no correction. The quench is many orders of magnitude faster than any real melt's, and the glass has no hydrogen or pores, so a deposited film may be denser or lighter. This composition may crystallise or unmix when it is really melted.", "check_against_measurements": "None of these values has been checked against measurements.", "atoms_in_the_cell": {"Al": 4, "O": 52, "Si": 23}, "shows_crystalline_order": false, "formation_energy_ev_per_atom": -2.934, "r2scan_gap_ev": 4.447, "hse06_gap_ev": 5.532, "relaxation": {"converged": true, "steps": 6, "energy_change_ev": -0.103, "largest_force_left_ev_per_angstrom": 0.029}, "structure_from_the_learned_potential": {"cubic_cell_side_angstrom": 10.549, "positions_angstrom": {"Al": [[6.955, 2.056, 5.412], [4.638, 8.208, 8.763], [4.808, 7.791, 1.934], [10.078, 2.273, 4.586]], "O": [[5.994, 6.239, 5.931], [5.414, 5.079, 9.563], [3.531, 9.749, 9.072], [2.433, 7.826, 4.977], [6.923, 2.905, 9.567], [6.362, 7.105, 1.911], [1.658, 8.231, 10.065], [2.459, 10.25, 3.85], [0.697, 7.29, 3.111], [5.024, 3.228, 0.848], [1.296, 2.681, 7.835], [6.722, 5.189, 3.601], [10.325, 6.227, 6.753], [4.386, 8.195, 0.168], [0.746, 4.364, 9.761], [10.39, 0.217, 7.918], [2.079, 5.312, 4.175], [3.599, 1.566, 7.557], [8.406, 2.388, 4.524], [2.965, 5.44, 10.45], [1.866, 9.96, 6.46], [2.752, 9.862, 1.28], [7.161, 4.747, 0.979], [5.818, 8.421, 7.592], [3.76, 6.805, 8.411], [9.531, 3.946, 7.885], [3.842, 1.411, 2.267], [0.936, 2.82, 3.635], [10.265, 9.993, 10.366], [3.39, 1.525, 10.187], [7.182, 1.691, 7.119], [8.233, 4.963, 5.776], [6.008, 3.541, 5.489], [3.381, 7.11, 2.635], [5.612, 0.684, 9.035], [6.561, 8.623, 5.012], [2.669, 3.275, 5.699], [10.016, 7.558, 0.749], [4.846, 9.499, 2.95], [0.74, 5.348, 1.523], [0.104, 3.953, 5.54], [8.11, 0.537, 9.305], [4.272, 9.641, 5.55], [10.122, 8.835, 6.191], [9.965, 7.938, 8.7], [8.866, 6.105, 2.482], [3.431, 4.175, 8.097], [10.496, 0.8, 5.344], [6.134, 0.72, 4.593], [2.349, 3.306, 1.183], [8.065, 7.497, 6.926], [10.149, 2.059, 9.723]], "Si": [[6.573, 7.694, 6.386], [6.973, 1.523, 8.676], [3.449, 10.456, 2.617], [7.276, 5.807, 2.23], [0.034, 8.427, 10.091], [2.717, 9.394, 5.233], [0.266, 10.281, 6.456], [9.709, 0.554, 9.325], [4.034, 0.816, 8.899], [10.326, 6.565, 1.98], [3.875, 5.374, 9.094], [2.958, 9.021, 10.5], [2.176, 6.864, 3.688], [5.557, 9.811, 4.584], [2.781, 2.954, 7.274], [1.565, 3.877, 4.657], [0.143, 3.254, 8.794], [9.625, 4.796, 6.51], [6.165, 3.987, 10.508], [6.7, 4.939, 5.198], [3.66, 2.402, 0.991], [9.632, 7.65, 7.146], [1.699, 4.615, 0.477]]}}, "structure_relaxed_by_dft": {"cubic_cell_side_angstrom": 10.549, "positions_angstrom": {"Al": [[6.964, 2.055, 5.378], [4.665, 8.174, 8.771], [4.796, 7.757, 1.957], [10.056, 2.269, 4.55]], "O": [[5.991, 6.218, 5.97], [5.424, 5.14, 9.599], [3.568, 9.74, 9.071], [2.382, 7.848, 4.959], [6.914, 2.945, 9.508], [6.347, 7.072, 1.898], [1.662, 8.276, 10.087], [2.487, 10.281, 3.859], [0.668, 7.309, 3.087], [5.012, 3.22, 0.782], [1.288, 2.697, 7.828], [6.731, 5.196, 3.628], [10.334, 6.221, 6.76], [4.383, 8.174, 0.167], [0.75, 4.375, 9.762], [10.368, 0.217, 7.912], [2.041, 5.329, 4.179], [3.593, 1.571, 7.544], [8.388, 2.41, 4.461], [2.965, 5.453, 10.464], [1.858, 9.989, 6.449], [2.788, 9.856, 1.3], [7.158, 4.712, 1.0], [5.851, 8.421, 7.618], [3.759, 6.792, 8.388], [9.524, 3.935, 7.902], [3.873, 1.417, 2.258], [0.955, 2.814, 3.657], [10.234, 9.997, 10.372], [3.374, 1.495, 10.183], [7.229, 1.682, 7.09], [8.22, 4.951, 5.812], [5.996, 3.529, 5.496], [3.35, 7.097, 2.632], [5.621, 0.717, 9.0], [6.562, 8.594, 5.026], [2.672, 3.331, 5.72], [10.008, 7.539, 0.713], [4.847, 9.473, 2.972], [0.753, 5.349, 1.539], [0.082, 3.94, 5.551], [8.101, 0.565, 9.312], [4.272, 9.594, 5.574], [10.137, 8.835, 6.166], [10.005, 7.958, 8.677], [8.861, 6.094, 2.458], [3.454, 4.14, 8.164], [10.471, 0.811, 5.339], [6.115, 0.7, 4.598], [2.345, 3.293, 1.162], [8.082, 7.489, 6.938], [10.169, 2.054, 9.739]], "Si": [[6.586, 7.667, 6.395], [6.993, 1.55, 8.641], [3.484, 10.465, 2.631], [7.27, 5.782, 2.239], [0.032, 8.443, 10.085], [2.711, 9.403, 5.232], [0.248, 10.294, 6.437], [9.7, 0.564, 9.325], [4.048, 0.825, 8.885], [10.315, 6.565, 1.96], [3.883, 5.377, 9.114], [2.979, 9.033, 10.511], [2.134, 6.875, 3.682], [5.565, 9.79, 4.612], [2.779, 2.969, 7.284], [1.541, 3.888, 4.688], [0.137, 3.258, 8.805], [9.617, 4.789, 6.523], [6.171, 3.996, 10.489], [6.694, 4.923, 5.226], [3.661, 2.391, 0.972], [9.654, 7.647, 7.128], [1.703, 4.616, 0.482]]}}, "run_times": ["a learned potential's quench at 7 K/ps in LAMMPS, 4 melts to a run, 4 runs (400 to 402 atoms): 3,629 to 4,315 s each on 4 vCPUs (AMD EPYC).", "a learned potential's quench of 6 small cells in LAMMPS (79 atoms): 252 s on 4 vCPUs (AMD EPYC).", "r²SCAN relaxation, 6 runs (79 to 81 atoms): 21 to 43 s each on 16 vCPUs (AMD EPYC, Intel Xeon).", "r²SCAN single point, 6 runs (79 to 81 atoms): 6 to 11 s each on 16 vCPUs (AMD EPYC, Intel Xeon).", "HSE06 single point, 6 runs (79 to 81 atoms): 14 to 33 s each on 16 vCPUs (AMD EPYC, Intel Xeon)."]}